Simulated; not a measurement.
{"property": "nucleation of a metal on a surface: a small cluster, flat against heaped", "metal": "Re", "atoms": 5, "substrate": "bare monoclinic HfO₂(-111)", "series": ["Re clusters on bare monoclinic HfO₂(-111), by the number of atoms", "Clusters of 5 atoms on bare monoclinic HfO₂(-111), by the metal", "Clusters of 5 Re atoms, by the substrate"], "slab": "The slab was cut from the bulk crystal, with 3 trilayers, of which the lowest is held. Its back is bare and relaxed. Its cell has 108 atoms.", "method": "Plane-wave PAW DFT, with a dipole correction, a 2×2 k-mesh and 0.03 eV of Gaussian smearing, from which the energies are extrapolated to none. r²SCAN+rVV10 (cutoff 570 eV) chose the structures. PBEsol (510 eV) and rev-vdW-DF2 (510 eV) relaxed those again wherever they give a value, with no wider search. All are on r²SCAN+rVV10's lattice. In the DFT code each final energy had a search for lower electronic states with collinear spins, which doesn't try every magnetic order. There is no spin–orbit, zero-point or thermal term, and no vibrations were calculated. The free atom is in each method's lowest state, which needn't be the real atom's.", "search": "The learned potentials PET-MAD-S v1.6.0 and PET-OMat-S v1.0.0 (with D3) and a third one relaxed 470 random, grown and altered starts, and any that split or came within 4.3 Å of its periodic image was dropped. r²SCAN+rVV10 at 450 eV on a 1×1 k-mesh shifted off Γ began to relax 31 of their low structures, and went on with 6, of which 3 had the full settings. A potential also chose some of the relaxations' steps, but every structure here ends on DFT's own forces (at most 0.06 eV/Å, or 0.08 in the other relaxed methods).", "definitions": "A cluster is heaped if an atom sits on top of others, or stands over 1.2 Å above one and clearly further from the slab, so an upright one counts. Any other is called flat, and can be tilted, puckered or even three-dimensional. Either may be a saddle. One under which a bond of the slab has parted counts apart, as reacted. Reactions, alloying and defects weren't searched for. But for their difference, the energies are of the lower of flat and heaped, and a positive binding is a gain.", "known_errors": "This method missed our own marks against measurements. In r²SCAN+rVV10, dimers' binding on metals had a median error of 47% (0.09 eV; always guessing the measured median gives 34%), too strong in 6 of 14, with the right sign in 10 of 11 changes over 0.1 eV. Lone atoms' binding, nearly all on metals, had a median error of 26% (0.53 eV; always guessing the measured median gives 15%), too strong in 21 of 26, with the right sign in 48 of 62 changes over 0.1 eV. Whether the flat cluster of six is the lower gave the observed wetting in 50 of 59 pairs, and wrongly said 'wets' in 9 and 'does not wet' in 0, while guessing that metals alone are wetted gets 50. No nitride, silica or passivated face was among these. A search of twice the effort from another seed, on 25 random pairs of this sort, ended over 0.1 eV lower for 8 of 129 structures and as much higher for 1 (by at most 1.2 eV, or 11% of that one's binding against free atoms). It found 6 forms that the first hadn't, and missed 3. With a denser mesh (and a metal one layer thicker) or a wider sheet, the binding per atom of 12 clusters of four against free atoms moved by at most 0.09 eV (2%). Heaped less flat moved by at most 0.11 eV (10% of its mean size), but for one case whose new search missed the lowest heap, by 2.0 eV.", "doubts": ["Some of these results are doubtful; see the notes after them."], "note": "Its flat form's atoms differ in height by 0.9 Å, so that form isn't a level layer.", "energies_eV": {"heaped less flat, for the whole cluster (positive if flat is lower)": {"r²SCAN+rVV10": -1.73, "PBEsol": -2.03, "rev-vdW-DF2": -1.85}, "binding per atom, against lone adatoms": {"r²SCAN+rVV10": 3.03, "PBEsol": 3.21, "rev-vdW-DF2": 3.16}, "binding of the last atom, against a lone adatom": {"r²SCAN+rVV10": 4.25, "PBEsol": 4.7, "rev-vdW-DF2": 4.5}, "energy per atom over the bulk metal": {"r²SCAN+rVV10": 2.86, "PBEsol": 2.85, "rev-vdW-DF2": 2.73}, "binding per atom, against free atoms": {"r²SCAN+rVV10": 5.1, "PBEsol": 5.93, "rev-vdW-DF2": 5.35}, "binding against two clusters, of 3 and 2 atoms": {"r²SCAN+rVV10": 5.05, "PBEsol": 5.68, "rev-vdW-DF2": 5.34}}, "agreement_on_the_sign": {"heaped less flat, for the whole cluster (positive if flat is lower)": "all 3 methods agree", "binding per atom, against lone adatoms": "all 3 methods agree"}, "reacted_over_the_lowest_intact_in_r²SCAN+rVV10_eV": -0.03, "structures_in_r²SCAN+rVV10": {"surface_cell_ang": [[11.87, 0.0], [-4.94, 11.03]], "flat": {"shape": "planar", "raised_atoms": 0, "distances_between_neighbours_ang": [2.33, 2.34, 2.4, 2.4, 2.49, 2.5, 2.68], "each_atom's_nearest_in_the_slab_ang": ["O 2.02", "O 2.04", "O 2.19", "O 2.10", "O 2.04"], "heights_over_the_clean_slab's_highest_atom_but_H_ang": [1.78, 1.05, 0.84, 1.04, 1.29], "largest_move_of_a_slab_atom_but_H_ang": 0.69, "bader_charge_e": 0.57, "atoms'_Hirshfeld_moments_muB": [1.4, -0.6, -0.1, 0.4, 0.0], "moment_of_the_cell_muB": 1.0, "highest_filled_and_lowest_empty_level_on_the_mesh_from_the_vacuum_eV": [-4.95, -3.89], "binding_within_the_cluster_lifted_off_and_frozen_eV": 14.72, "binding_of_that_frozen_cluster_to_the_slab_eV": 9.03, "distance_to_its_periodic_image_ang": 7.8, "atoms_from_its_middle_ang": ["Re 2.44 0.19 0.58", "Re 0.37 -0.77 -0.15", "Re -1.69 0.61 -0.36", "Re -1.84 -1.71 -0.16", "Re 0.72 1.69 0.09"], "nearest_slab_atoms_ang": ["O 3.55 0.02 -1.09", "O 0.97 -1.07 -2.08", "O 0.79 3.11 -1.37", "O -2.68 -3.38 -1.12", "O -2.36 1.19 -2.36", "Hf -1.20 -0.66 -2.60", "Hf 1.93 0.94 -2.20", "O -3.23 -1.23 -2.79", "O -2.17 3.59 -1.13", "Hf -1.05 2.87 -2.61", "Hf -4.33 0.57 -2.34", "O -0.70 -2.67 -3.17", "Hf 1.35 -3.15 -2.32", "Hf -4.36 -2.77 -2.17"]}, "heaped": {"shape": "three-dimensional", "raised_atoms": 1, "distances_between_neighbours_ang": [2.24, 2.28, 2.33, 2.45, 2.47, 2.57, 2.7, 2.83], "each_atom's_nearest_in_the_slab_ang": ["O 1.94", "O 4.11", "O 2.01", "O 2.18", "O 2.13, O 2.38"], "heights_over_the_clean_slab's_highest_atom_but_H_ang": [1.1, 2.71, 1.03, 1.11, 0.8], "largest_move_of_a_slab_atom_but_H_ang": 0.93, "bader_charge_e": 0.53, "atoms'_Hirshfeld_moments_muB": [0.0, 0.5, 0.0, 0.2, 0.0], "moment_of_the_cell_muB": 1.0, "highest_filled_and_lowest_empty_level_on_the_mesh_from_the_vacuum_eV": [-3.79, -3.18], "binding_within_the_cluster_lifted_off_and_frozen_eV": 16.27, "binding_of_that_frozen_cluster_to_the_slab_eV": 9.21, "distance_to_its_periodic_image_ang": 8.4, "atoms_from_its_middle_ang": ["Re -0.08 -1.76 -0.25", "Re 0.16 0.54 1.36", "Re 1.73 -0.29 -0.32", "Re -1.71 -0.17 -0.24", "Re -0.10 1.68 -0.55"], "nearest_slab_atoms_ang": ["O -0.54 -3.34 -1.29", "O 3.22 -0.79 -1.58", "O -0.12 3.68 -1.28", "O -3.36 -0.52 -1.62", "O -0.33 1.65 -2.92", "Hf 0.59 -0.26 -2.72", "Hf -2.29 1.10 -2.62", "Hf 1.15 3.14 -2.89", "O -1.28 -0.90 -3.15", "Hf -2.26 -2.43 -2.27", "Hf 4.03 1.24 -2.21", "O -2.82 3.11 -1.97", "O 1.45 -2.18 -3.26"]}, "reacted": {"shape": "three-dimensional", "distances_between_neighbours_ang": [2.31, 2.34, 2.36, 2.37, 2.37, 2.57, 2.67, 2.76], "each_atom's_nearest_in_the_slab_ang": ["O 2.08, O 2.30", "O 2.22", "Hf 4.03", "O 2.24, O 2.29", "O 1.86"], "heights_over_the_clean_slab's_highest_atom_but_H_ang": [0.72, 1.0, 2.59, 0.89, 1.08], "slab_bonds_parted": {"Hf–O": 2}, "largest_move_of_a_slab_atom_but_H_ang": 1.99, "bader_charge_e": 0.63, "atoms'_Hirshfeld_moments_muB": [-0.2, 0.1, 0.8, 0.1, 0.0], "moment_of_the_cell_muB": 1.0, "highest_filled_and_lowest_empty_level_on_the_mesh_from_the_vacuum_eV": [-4.06, -3.37], "distance_to_its_periodic_image_ang": 8.9, "atoms_from_its_middle_ang": ["Re -1.06 1.34 -0.53", "Re 1.26 1.17 -0.26", "Re -0.46 0.11 1.33", "Re -1.05 -1.42 -0.37", "Re 1.31 -1.20 -0.17"], "nearest_slab_atoms_ang": ["O 2.62 -2.49 -0.46", "O -1.04 3.32 -1.19", "O 2.11 2.76 -1.55", "O -1.87 -1.32 -2.45", "O -1.47 -3.52 -1.18", "O -1.17 1.18 -2.83", "Hf 0.10 -0.55 -2.60", "Hf 3.34 0.88 -2.14", "Hf 0.28 2.70 -2.75", "Hf -3.11 0.43 -2.41", "O -3.63 2.54 -1.79", "O 1.46 0.86 -3.40", "Hf -3.17 -2.95 -2.20", "O 0.72 -2.63 -3.09", "Hf 2.67 -3.39 -2.24"]}}, "lone_adatom": {"binding_against_the_free_atom_eV": {"r²SCAN+rVV10": 2.06, "PBEsol": 2.72, "rev-vdW-DF2": 2.19}, "in_r²SCAN+rVV10": {"each_atom's_nearest_in_the_slab_ang": ["O 1.99, O 2.02"], "heights_over_the_clean_slab's_highest_atom_but_H_ang": [0.3], "largest_move_of_a_slab_atom_but_H_ang": 0.59, "bader_charge_e": 0.28, "atoms'_Hirshfeld_moments_muB": [0.9], "moment_of_the_cell_muB": 1.0, "highest_filled_and_lowest_empty_level_on_the_mesh_from_the_vacuum_eV": [-4.58, -2.89]}}, "free_atom's_unpaired_electrons": {"r²SCAN+rVV10": 5.0, "PBEsol": 5.0, "rev-vdW-DF2": 5.0, "HSE06+D3(BJ)": 5.0}, "bulk_metal_cohesive_energy_eV": {"r²SCAN+rVV10": 7.96, "PBEsol": 8.79, "rev-vdW-DF2": 8.08}, "clean_slab_in_r²SCAN+rVV10": {"band_edges_from_the_vacuum_on_a_2x2_mesh_through_Gamma_eV": [-6.84, -2.35]}, "other_runs": "Those of the lone adatom, the clean slab and the other references are in this pair's record of two atoms, and each smaller cluster's in its own.", "notes_on_the_results": {"doubts": ["With 1, 2, 3 and 4 Re a reacted structure lies lower in r²SCAN+rVV10, so the intact ones that the energies use are only metastable.", "The program questioned the state or energy of the heaped cluster of 4 in HSE06+D3(BJ) (dispersion_reference_change)."]}, "run_times": ["relaxations with a learned potential, and not DFT, 5 runs (113 atoms): 2 to 35 s each on one shared H100.", "search for a cluster's structures on the learned potential PET-MAD-S v1.6.0 (113 atoms): 962 s on 8 vCPUs (AMD EPYC).", "search for a cluster's structures on the learned potential PET-OMat-S v1.0.0 (113 atoms): 696 s on 8 vCPUs (AMD EPYC).", "r²SCAN+rVV10 points of a first look at a cluster, in the DFT code, 16 runs (113 atoms): 568 to 2,738 s each on 8 vCPUs (AMD EPYC, AMD EPYC 9755, Intel Xeon).", "r²SCAN+rVV10 points of a first look at a cluster (first steps chosen on PET-MAD-S v1.6.0, corrected to them), in the DFT code, 7 runs (113 atoms): 768 to 1,456 s each on 8 vCPUs (AMD EPYC, AMD EPYC 9755, Intel Xeon).", "r²SCAN+rVV10 points of a first look at a cluster (first steps chosen on PET-OMat-S v1.0.0, corrected to them), in the DFT code, 8 runs (113 atoms): 916 to 1,886 s each on 8 vCPUs (AMD EPYC 9755, Intel Xeon).", "r²SCAN+rVV10 points that relax a cluster, in the DFT code, 2 runs (113 atoms): 486 to 817 s each on 8 vCPUs (Intel Xeon).", "r²SCAN+rVV10 points that relax a cluster (first steps chosen on PET-OMat-S v1.0.0, corrected to them), in the DFT code, 2 runs (113 atoms): 423 to 718 s each on 8 vCPUs (AMD EPYC 9755, Intel Xeon).", "r²SCAN+rVV10 points that relax a cluster (first steps chosen on PET-MAD-S v1.6.0, corrected to them), in the DFT code, 2 runs (113 atoms): 585 to 1,308 s each on 8 vCPUs (Intel Xeon).", "r²SCAN+rVV10 points that relax a cluster, with the search for lower states, in the DFT code, 2 runs (113 atoms): 1,683 to 4,474 s each on 16 vCPUs (Intel Xeon).", "r²SCAN+rVV10 points that relax a cluster, with the search for lower states (first steps chosen on PET-MAD-S v1.6.0, corrected to them), in the DFT code (113 atoms): 747 s on 16 vCPUs (AMD EPYC).", "PBEsol points that relax a cluster, with the search for lower states, in the DFT code, 2 runs (113 atoms): 394 to 1,102 s each on 16 vCPUs (AMD EPYC).", "rev-vdW-DF2 points that relax a cluster, with the search for lower states, in the DFT code, 2 runs (113 atoms): 568 to 765 s each on 16 vCPUs (Intel Xeon).", "r²SCAN+rVV10 single points of a cluster lifted off its slab, with the search for lower states, in the DFT code, 2 runs (5 atoms): 400 to 539 s each on 8 vCPUs (AMD EPYC, AMD EPYC 9755)."]}